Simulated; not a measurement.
{"formula": "Ir3Bi2S2", "space_group": "C2/m", "property": "orbital make-up of the electronic states", "method": {"name": "r²SCAN, with Löwdin's projections of the states", "program": "our DFT code", "known_error": "In our tests on 61 crystals, our DFT code and VASP agreed within 0.05 eV on a centre and 1 point on a share nine times in ten, but another choice of orbitals often changes a share by 10 to 60% of itself, and typically moves a centre by 0.1 eV, or by 0.3 for an early metal's d and 0.7 for a metal's p."}, "notes": ["Our DFT code projects the states on free atoms' orbitals, made orthogonal by Löwdin's method, and our own script averages over energy, so counts and shares are approximate.", "A shell's centre is the mean energy of the middle 80% of its filled states, over all its element's atoms, and its marks are the means around their 10% and 90% points. Its count includes its share of the bonds, so a formally empty shell has one too.", "Energies are from the Fermi level, and states are counted down to −12 eV, or −17 for Bi 6s, Bi 6p and S 3p. A shell may have gaps between its marks, so its centre is a mean and needn't be a level. Weight in a distant band can pull a mark far out, and the centre too.", "Densities of states are of both spins, and are converged to about 5%, except beside narrow peaks and in dips. Those at the Fermi level are averaged over about 0.1 eV, so beside a steep edge they take in its tail.", "The rest of the states lies in shells that aren't named, such as most elements' outer s, or in no orbital, as between the atoms. Most metals' empty p shells aren't projected on, so their neighbours' counts and shares take in part of that weight.", "These states are calculated without spin–orbit coupling, which would split Bi 6p and Ir 5d."], "structure": {"cell": {"a": 11.371, "b": 8.464, "c": 8.171, "beta": 131.71}, "sites": [["Ir", "4e", 0.25, 0.25, 0], ["Ir", "4g", 0, 0.2469, 0], ["Ir", "4i", 0.2222, 0, 0.2019], ["Bi", "4i", 0.0051, 0, 0.7482], ["Bi", "4i", 0.5085, 0, 0.7678], ["S", "8j", 0.23, 0.2377, 0.6985]], "relaxed_in": "r²SCAN", "starting_structure": "a guess, made by putting other elements into another crystal's structure, and relaxing or resizing it with learned potentials"}, "values": {"filled_shells": {"Ir 5d": {"electrons_per_atom": 7.9, "centre_eV": -3.41, "lower_mark_eV": -6.4, "upper_mark_eV": -1.2}, "Bi 6s": {"electrons_per_atom": 1.9, "centre_eV": -11.4, "lower_mark_eV": -12.4, "upper_mark_eV": -4.8}, "Bi 6p": {"electrons_per_atom": 2.8, "centre_eV": -4.06, "lower_mark_eV": -7.0, "upper_mark_eV": -1.3}, "S 3p": {"electrons_per_atom": 4.4, "centre_eV": -5.18, "lower_mark_eV": -7.5, "upper_mark_eV": -1.8}}, "states_at_the_fermi_level_per_eV_per_atom": 0.34, "mean_states_per_eV_per_atom_in_ranges_from_the_fermi_level": {"−1.5 to 0 eV": 0.49, "−0.3 to 0 eV": 0.35, "0 to 0.3 eV": 0.41, "0 to 1.5 eV": 0.58}, "shares_at_the_fermi_level_percent": {"Ir 5d": 54, "Bi 6p": 23, "S 3p": 14, "Bi 6s": 1, "the rest": 7}, "states_at_the_fermi_level_per_eV_per_atom_of_its_element": {"Ir 5d": 0.42, "Bi 6s": 0.014, "Bi 6p": 0.27, "S 3p": 0.16}}, "ground_state": {"method": "r²SCAN", "program": "our DFT code", "energy_above_hull_meV_per_atom": 126, "magnetic_order": "none"}, "notes_on_the_results": {"notes": ["Within 1.5 eV of the Fermi level the density of states, per eV and atom and averaged over about 0.1 eV, is highest (1.00) at the lower end of that range. Within 1.5 eV of the Fermi level it is lowest (0.29) at −0.60 eV."]}, "run_times": {"this_property": ["Our DFT code, r²SCAN single point with density of states (14 atoms, 6×6×6 k-mesh, 11×11×11 k-mesh for the density of states): 1.8 min on 16 vCPUs (Intel Xeon)."]}}